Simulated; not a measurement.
{"film": "amorphous In–Ga–Zn oxide (In:Ga:Zn = 2:1:2)", "defect": "one H in an oxygen vacancy", "series": "Single H atoms in oxygen vacancies in amorphous In–Ga–Zn oxide (In:Ga:Zn = 2:1:2), from site to site", "method": "Plane-wave PAW DFT in our DFT code, at the one k-point (¼, ¼, ¼) and at the film's own fixed lattice. r²SCAN found the structures, with the middle of a smooth cutoff at 330 eV in the searches and then at 540 eV. HSE06, DD-PBE0 and HISS are single points at those structures, at 510 eV. DD-PBE0 has 1/ε∞ = 0.265 of exact exchange, by the film's calculated ε∞, and HISS is a double range-separated hybrid. An even number of electrons was relaxed without spin, and then tested for a lower magnetic state in r²SCAN, but in the hybrids only at saddles with a narrow gap. \"HSE06, relaxed\" is no single point, but has each structure converged again in HSE06. At each charge DFT relaxed starting structures about the site, and for a full shell that stayed there a learned potential proposed more. The lowest form at the site was taken, which needn't be the lowest in the cell. Where hops were searched, it then settled, step by step, into any lower minimum that it reaches with its electrons kept, either over less than 0.2 eV or, if that minimum is no hop away, by a way no higher than its lowest hop. Values are for the settled form unless they say otherwise. Only forms with the H on metal were searched, and a hydroxyl beside trapped electrons may lie lower. Further electrons count as the defect's if a metal within 4.2 Å of the H has a good share of them, so their trap may be a new bond beside it. Some starts at −1 moved metals or an O by 1 to 3 Å to make room for one, and how fast such a form arises is unknown. The learned potential followed up only the first round of those starts, and only where that gave a new or lower form. A hop moves an O or H by over 1.5 Å to another site, or changes what an H is bonded to. It keeps any trapped electrons at every minimum and saddle on its way, and in r²SCAN has a barrier back of at least 0.15 eV. Its barrier is r²SCAN's highest saddle over the start, with no zero-point energy or correction for images. Where it has several, those within 0.1 eV of that one were tested too, and some lower ones, as where its prefactor is large. Its rate adds the waiting time over any of them that lengthens the wait by a quarter or more in some method. An untested one may still be the slowest. A rate is along that one way, and counts no time in any minimum but the start. A hop's end may fall further. A single hop may be undone, so these aren't the activation energies of diffusion. Climbing-image nudged elastic bands (NEBs) ran towards the likeliest neighbouring minima. A saddle was sought at each hump, and any that converged was relaxed down both sides, until saddles, or NEBs with no hump, joined the two ends, or a few rounds had run. The lowest hops found are given, with each sort of end in turn. Rates are from harmonic transition-state theory with quantum modes and no thermal expansion, times Skodje and Truhlar's tunnelling factor for a parabolic barrier. A prefactor is one saddle's rate divided by exp(−barrier/kT), so it includes the zero-point energy, which the barrier leaves out. Every method's rate has r²SCAN's prefactor, in which any other mode within 15 cm⁻¹ of zero counts as 15. The modes are the whole cell's, at the lower cutoff. Structures and charges are r²SCAN's. In, Ga and Zn count as bonded to O within 2.65, 2.35 and 2.5 Å, and to H within 2.45, 2.2 and 2.25. A bond to O is broken or made if it passes that by 0.15 Å on both sides. Coordinates are in Å from the O, the vacant site, the H or the middle of two H.", "film's_making": "The film is modelled by 7 cubic, periodic and stoichiometric cells of 161 atoms, with no surface and no hydrogen of their own. A learned potential cooled each from a melt, at 10 K/ps from 1,900 to 700 K, at no pressure. 1 more of this film's cells was dropped for beginning to crystallise. r²SCAN relaxed the cells to zero pressure, though a cube keeps a shear stress of about 1 GPa, and aged them: it put a vacancy (neutral, and +2) or a proton at each O, or a hydride beside each metal atom, relaxed, undid that and relaxed again, and kept any form that was over 0.04 eV lower with no O–O or metal–metal bond. A wider search can still find lower ones. A sputtered or ALD film isn't made so, and its structure may differ.", "known_errors": "At 34 sites r²SCAN's search was repeated with twice the effort and another seed. Of their 50 lowest barriers, 37 stayed within 0.05 eV. The rest moved by a median of 24%, and three several-fold, mostly as the defect began in another form. At the full cutoff and with opposite finite differences, 12 hops' r²SCAN prefactors moved by 0.08 of a decade (root mean square; 20%), but the harmonic approximation itself wasn't tested. Converged again in cells eight times as large, in r²SCAN at the lower cutoff, 61 barriers moved by 0.10 eV (root mean square; 12% of their mean), and most where the defect rearranges the film widely. Nine more had saddles whose filled level lay over r²SCAN's conduction edge or within 0.3 eV of it, and at least four of those ionised. Even with their electrons kept at the defect, the nine fell by 25% on average (17% in HSE06 at those structures), and two by over 75%. At the same structures, 31 r²SCAN barriers differed in VASP by 0.05 eV (root mean square; 6%). Against the RPA at the same structures, 36 barriers of defects with H were on average 12% lower in r²SCAN, and 7 to 8% in HSE06 and DD-PBE0, while HISS's scattered by 12%. For 24 of bare vacancies, the root mean square difference was 5% in HSE06 and DD-PBE0, 10% in r²SCAN and 14% in HISS.", "lab_check": "We found no measured barrier or rate that is known to be this defect's, so these values are unchecked. Models of films' anneals and transistors' drift that were built on like calculations have missed their tests against measurements.", "cell": {"atoms": "In28 Ga14 Zn28 O91", "side_Å": 12.62, "film's_density_g/cm³": 6.03}, "site": "cell 3, site 116 (In3Ga), an O that was chosen at random, apart from its cell's others", "charges": [{"charge": "+1", "start": {"vacant_O_site_in_the_perfect_film": {"its_metals_(and_how_many_O_each_has)": "Ga at 1.82 Å (4 O), In at 2.17 Å (5 O), In at 2.27 Å (5 O), In at 2.31 Å (6 O)", "Bader_charge_e": -1.29, "electron's_potential_energy_over_the_mean_at_O_eV": -0.49}, "hydrogen_is": "H on metal", "hydrogen": [{"nearest_O_Å": 2.525, "its_metals": "Ga at 1.57 Å (3 O)", "Bader_charge_e": -0.45}]}, "search": "36 relaxations at neighbouring places, 25 NEBs and 42 saddles", "hops": [{"hop": "from H on metal to a hydroxyl", "saddles_on_the_way": 1, "H_moves_Å": [2.44], "film's_change": {"furthest_move": "In by 0.56 Å", "move_over_0.5_Å": "2 In", "bonds_broken": "2 In–O", "bonds_made": "1 In–O"}, "saddle": {"its_unstable_mode_moves_most": "H", "hydrogen": [{"nearest_O_Å": 1.45, "its_metals": "Ga at 1.70 Å (3 O), In at 2.30 Å (4 O)", "Bader_charge_e": 0.0}], "atoms_within_3.5_Å_of_the_moving_H_xyz": "H 0.00 0.00 0.00; O 0.84 -1.07 -0.50; Ga -1.45 0.82 -0.31; In 1.14 -1.36 1.47; O -1.93 -0.70 -1.42; O 1.79 1.76 -0.51; O -0.96 1.94 -1.84; In -0.54 -2.41 -1.45; In 0.73 2.75 1.04; Zn 0.89 1.80 -2.31; Zn 3.15 0.44 0.08; O -0.38 -1.39 2.89; O 0.70 1.29 2.91; O 2.96 -0.41 1.80; O -3.27 1.21 0.09", "imaginary_wavenumber_cm⁻¹": 1196}, "end": {"hydrogen_is": "a hydroxyl", "hydrogen": [{"nearest_O_Å": 0.971, "next_O_Å": 2.32, "between_those_O_Å": 3.08, "nearest_O's_metals": "In at 2.09 Å (4 O), In at 2.19 Å (6 O)", "Bader_charge_e": 0.56}], "trapped_electrons": {"of_the_highest_filled_level": "Ga with 3 O has 23% (and gains 0.80 e), In with 4 O has 8% (and gains 0.31 e)", "closest_of_those_metals": "Ga–In at 2.75 Å, against 3.16 in the perfect film"}}, "end_over_the_start_eV": {"r²SCAN": 0.13, "HSE06": 0.13, "DD-PBE0": 0.15, "HISS": 0.41, "HSE06, relaxed": 0.12}, "barrier_eV": {"r²SCAN": 1.26, "HSE06": 1.33, "DD-PBE0": 1.36, "HISS": 1.6, "HSE06, relaxed": 1.34}, "barrier's_range_across_methods": {"eV": 0.33, "percent_of_their_mean": 24}, "zero-point_change_eV": -0.08, "rates": {"100 °C": {"prefactor_THz": 610.0, "log10_of_the_rate_per_second": {"r²SCAN": -2.3, "HSE06": -3.2, "DD-PBE0": -3.6, "HISS": -6.8, "HSE06, relaxed": -3.3}, "range_in_decades": 4.5, "H's_rate_over_D's": 3.4}, "250 °C": {"prefactor_THz": 220.0, "log10_of_the_rate_per_second": {"r²SCAN": 2.2, "HSE06": 1.5, "DD-PBE0": 1.2, "HISS": -1.0, "HSE06, relaxed": 1.5}, "range_in_decades": 3.2, "H's_rate_over_D's": 2.1}, "400 °C": {"prefactor_THz": 150.0, "log10_of_the_rate_per_second": {"r²SCAN": 4.7, "HSE06": 4.2, "DD-PBE0": 3.9, "HISS": 2.2, "HSE06, relaxed": 4.2}, "range_in_decades": 2.5, "H's_rate_over_D's": 1.8}}}, {"hop": "from H on metal to a hydroxyl", "saddles_on_the_way": 1, "H_moves_Å": [2.57], "film's_change": {"furthest_move": "O by 0.70 Å", "move_over_0.5_Å": "1 O", "bonds_broken": "1 In–O"}, "saddle": {"its_unstable_mode_moves_most": "H", "hydrogen": [{"nearest_O_Å": 1.229, "next_O_Å": 2.82, "between_those_O_Å": 2.7, "nearest_O's_metals": "In at 2.14 Å (5 O), In at 2.20 Å (5 O), In at 2.40 Å (5 O)", "Bader_charge_e": 0.13}], "atoms_within_3.5_Å_of_the_moving_H_xyz": "H 0.00 0.00 0.00; O 0.72 0.25 0.97; Ga -1.07 -0.08 -1.46; In 1.13 2.03 -0.26; In -1.03 -0.23 2.10; In 1.44 -1.94 0.28; O -0.05 -2.23 1.74; O 2.21 0.90 -1.72; O -0.68 2.80 -0.83; O -2.31 1.39 1.42; O 1.41 -2.19 -1.74; O -2.94 0.38 -1.15; O -0.53 1.05 -3.00; O -1.52 -1.57 -2.54; O -2.74 -1.33 1.53", "imaginary_wavenumber_cm⁻¹": 1065}, "end": {"hydrogen_is": "a hydroxyl", "hydrogen": [{"nearest_O_Å": 0.97, "next_O_Å": 2.1, "between_those_O_Å": 2.68, "nearest_O's_metals": "Zn at 2.06 Å (4 O), Zn at 2.15 Å (4 O), In at 2.26 Å (5 O)", "Bader_charge_e": 0.53}], "trapped_electrons": {"of_the_highest_filled_level": "Ga with 3 O has 25% (and gains 0.81 e), In with 4 O has 7% (and gains 0.31 e)", "closest_of_those_metals": "Ga–In at 2.84 Å, against 3.16 in the perfect film"}}, "end_over_the_start_eV": {"r²SCAN": 0.48, "HSE06": 0.4, "DD-PBE0": 0.42, "HISS": 0.58, "HSE06, relaxed": 0.4}, "barrier_eV": {"r²SCAN": 1.3, "HSE06": 1.29, "DD-PBE0": 1.31, "HISS": 1.37, "HSE06, relaxed": 1.3}, "barrier's_range_across_methods": {"eV": 0.08, "percent_of_their_mean": 6}, "zero-point_change_eV": -0.03, "rates": {"100 °C": {"prefactor_THz": 31.0, "log10_of_the_rate_per_second": {"r²SCAN": -4.0, "HSE06": -3.9, "DD-PBE0": -4.2, "HISS": -5.0, "HSE06, relaxed": -4.0}, "range_in_decades": 1.1, "H's_rate_over_D's": 3.0}, "250 °C": {"prefactor_THz": 16.0, "log10_of_the_rate_per_second": {"r²SCAN": 0.7, "HSE06": 0.8, "DD-PBE0": 0.6, "HISS": 0.0, "HSE06, relaxed": 0.7}, "range_in_decades": 0.8, "H's_rate_over_D's": 2.1}, "400 °C": {"prefactor_THz": 12.0, "log10_of_the_rate_per_second": {"r²SCAN": 3.4, "HSE06": 3.4, "DD-PBE0": 3.3, "HISS": 2.8, "HSE06, relaxed": 3.4}, "range_in_decades": 0.6, "H's_rate_over_D's": 1.8}}}, {"hop": "H moves among the metals", "saddles_on_the_way": 1, "H_moves_Å": [4.29], "film's_change": {"furthest_move": "O by 0.67 Å", "move_over_0.5_Å": "1 O and 1 Ga", "bonds_made": "1 In–O and 1 Ga–O"}, "saddle": {"its_unstable_mode_moves_most": "H", "hydrogen": [{"nearest_O_Å": 1.96, "its_metals": "In at 1.76 Å (4 O), Zn at 1.93 Å (4 O), In at 2.21 Å (6 O)", "Bader_charge_e": -0.4}], "atoms_within_3.5_Å_of_the_moving_H_xyz": "H 0.00 0.00 0.00; In 1.45 0.89 0.44; Zn -1.36 -0.44 1.30; O -1.48 -1.12 -0.62; In -0.23 -0.04 -2.20; O -0.03 0.99 2.13; O 1.51 1.05 -1.64; O 2.42 -0.77 1.31; Ga 1.32 -2.19 1.30; O -0.15 -1.81 2.41; O -1.36 1.89 -2.03; O 0.58 -3.12 -0.09; Ga -1.28 -2.99 -0.43; O 0.71 -1.92 -2.73", "imaginary_wavenumber_cm⁻¹": 346}, "end": {"hydrogen_is": "H on metal", "hydrogen": [{"nearest_O_Å": 2.423, "its_metals": "Ga at 1.73 Å (4 O), In at 1.90 Å (4 O)", "Bader_charge_e": -0.47}]}, "end_over_the_start_eV": {"r²SCAN": 2.1, "HSE06": 2.22, "DD-PBE0": 2.25, "HISS": 2.55, "HSE06, relaxed": 2.21}, "barrier_eV": {"r²SCAN": 2.66, "HSE06": 2.73, "DD-PBE0": 2.77, "HISS": 3.03, "HSE06, relaxed": 2.72}, "barrier's_range_across_methods": {"eV": 0.37, "percent_of_their_mean": 13}, "zero-point_change_eV": -0.06, "rates": {"100 °C": {"prefactor_THz": 100.0, "log10_of_the_rate_per_second": {"r²SCAN": -21.9, "HSE06": -22.9, "DD-PBE0": -23.4, "HISS": -26.9, "HSE06, relaxed": -22.8}, "range_in_decades": 5.0, "H's_rate_over_D's": 1.4}, "250 °C": {"prefactor_THz": 82.0, "log10_of_the_rate_per_second": {"r²SCAN": -11.7, "HSE06": -12.4, "DD-PBE0": -12.7, "HISS": -15.3, "HSE06, relaxed": -12.3}, "range_in_decades": 3.6, "H's_rate_over_D's": 1.4}, "400 °C": {"prefactor_THz": 74.0, "log10_of_the_rate_per_second": {"r²SCAN": -6.0, "HSE06": -6.6, "DD-PBE0": -6.8, "HISS": -8.8, "HSE06, relaxed": -6.5}, "range_in_decades": 2.8, "H's_rate_over_D's": 1.4}}}]}], "note_on_the_runs": "A run of rough relaxations has up to four, with the time of all and the steps of the longest.", "run_times": ["rough r²SCAN relaxations of a search, in our DFT code, 9 runs (161 atoms): 293 to 697 s each on 8 vCPUs (AMD EPYC).", "rough r²SCAN bands, with their saddles and descents, in our DFT code, 25 runs (161 atoms): 462 to 2,694 s each on 8 vCPUs (AMD EPYC).", "r²SCAN saddle search and single point, in our DFT code, 3 runs (161 atoms): 248 to 342 s each on 8 vCPUs (AMD EPYC, Intel Xeon).", "single points in HSE06, DD-PBE0, HISS, with the search for lower states, in our DFT code, 6 runs (161 atoms): 37 to 87 s each on one H200.", "HSE06 saddle search and single point, in our DFT code, 3 runs (161 atoms): 24 to 28 s each on one H200.", "r²SCAN relaxation and single point, in our DFT code, 3 runs (161 atoms): 198 to 266 s each on 8 vCPUs (AMD EPYC).", "HSE06 relaxation and single point, in our DFT code, 3 runs (161 atoms): 19 to 24 s each on one H200.", "the whole cell's rough r²SCAN force constants, by finite differences, in our DFT code, 4 runs (161 atoms): 152 to 174 s each on one H200."]}